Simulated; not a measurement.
{"material": "I-42d CuAlTe₂(110) on Pnma SnS(100)", "family": "junctions of semiconductors and insulators", "design": {"substrate": "SnS", "film": "CuAlTe2", "fit": 1}, "method": "One abrupt interface between two stoichiometric slabs in vacuum, at 0 K, with the film strained to the substrate. Indices are on the axes of each space group's standard setting. Each crystal was relaxed beforehand in r²SCAN+rVV10 in VASP. The learned potential PET-MAD ranked its faces and endings, and with D3 chose the arrangement, and but for magnetic metals and some other magnets set the film's thinning and inner displacements and each slab's far face, which DFT holds as they are. r²SCAN+rVV10 in our DFT code (PAW, 480 eV, dipole correction) relaxed up to 6 Å on each side of the interface, and the same atoms of each slab alone, for up to three pairs of endings. The values are those of the pair with the highest work of separation less the cost of its two cuts, which is the potential's less what the bare slabs gain in DFT. Band edges are those of the unstrained bulk crystals in HSE06, plus any spin–orbit shift, lined up by the atoms' potentials in each slab's middle, and followed to the interface along any field there. The spin–orbit shifts of SnS and CuAlTe₂ are from r²SCAN in VASP.", "check_against_measurements": {"summary": "The valence offsets were compared with published measurements on 103 pairs, whatever face was measured, and the conduction offsets on 40, many of them derived from measured gaps. They were 0.91 and 0.93 eV off (root mean square). Half of the valence offsets were within 0.38 eV, but 19 missed by over 1 eV, and the worst by 3.9 eV. Sorted afterwards, those with a face that is said to be made neutral by a partly filled plane, or with a warning of a field, did no better than predicting no change, and those with a gap of over 6 eV were about 1.2 eV off. The work and the dipole are unchecked. About a fifth of the library was added after this comparison: most of its magnets, ordered alloys and semimetals, every crystal of over 24 atoms, and those with Pr, Nd or a noble gas.", "properties": {"valence offset": {"bar": "missed, with a mean error in a change of 0.92 eV, against a bar of 0.35 and 1.76 for predicting no change", "least_change_taken_as_resolved": "0.95 eV"}, "conduction offset": {"bar": "missed, with a mean error in a change of 0.70 eV, against a bar of 0.35 and 1.42 for predicting no change", "least_change_taken_as_resolved": "0.95 eV"}}}, "known_limit": "Our DFT code often warns that a k-mesh, which is shifted off Γ, lacks the crystal's symmetry. For 107 bulk crystals with that warning, the HSE06 gaps were within 0.1 eV of VASP's. Its effect on the slabs is untested.", "warnings": ["Nothing tests how far the two crystals would react in time, or whether this interface could be grown. Other faces, endings or oxygen contents can give very different values."], "caution": "Some of these results are doubtful; see the notes after them.", "substrate": {"formula": "SnS", "space_group": "Pnma", "lattice_lengths_A": [11.164, 3.962, 4.426], "face": "(100)", "cells_in_the_ending": 1, "outer_planes_before_relaxing": "Sn, S at 0.3 Å, S at 2.6 Å, Sn at 2.9 Å", "on_the_relaxed_bare_face": "each element's outermost atom lies at a depth of 0.0 Å for Sn and 0.4 Å for S", "hse06_gap_eV": 1.13, "r2scan_rvv10_gap_without_spin_orbit_coupling_eV": 1.05, "spin_orbit_coupling_included": true, "bare_ionisation_energy_eV": 4.7, "bare_electron_affinity_eV": 3.57}, "film": {"formula": "CuAlTe2", "space_group": "I-42d", "lattice_lengths_A": [6.017, 6.017, 11.96], "face": "(110)", "cells_in_the_ending": 1, "outer_planes_before_relaxing": "CuAlTe₂, CuAlTe₂ at 2.2 Å", "on_the_relaxed_bare_face": "each element's outermost atom lies at a depth of 0.0 Å for Te, 0.9 Å for Cu and 1.1 Å for Al", "note": "The lattice lengths are the unstrained crystal's, and the bare levels the strained film's.", "hse06_gap_eV": 2.11, "r2scan_rvv10_gap_without_spin_orbit_coupling_eV": 1.69, "spin_orbit_coupling_included": true, "bare_ionisation_energy_eV": 5.34, "bare_electron_affinity_eV": 3.23}, "fit": "2 cells of CuAlTe₂(110) on 6 of SnS(100), with [1-10] along [001], in 105.2 Å² and 168 atoms; the film is strained by +4.0% and −0.6% in the plane and −0.6% along its normal", "values": {"valence_offset_eV": -0.2, "conduction_offset_eV": 0.78, "work_of_separation_J_per_m2": 0.29, "shortest_distance_across_A": 2.89, "interface_dipole_eV": 0.43, "alignment": "straddling (type I), with the lower conduction edge in SnS and the higher valence edge in SnS"}, "standard_errors": {}, "definitions": {"valence_offset_eV": "The film's valence edge less the substrate's.", "conduction_offset_eV": "The film's conduction edge less the substrate's.", "work_of_separation_J_per_m2": "The energy to part the interface into two relaxed slabs, with the film still strained.", "shortest_distance_across_A": "The shortest distance between an atom of the substrate and one of the film.", "interface_dipole_eV": "How far joining raises the film's levels against the substrate's, from where a common vacuum level puts them."}, "search": ["the learned potential PET-MAD, with D3's dispersion, relaxed 32 placings, and has a work of separation of 0.27 J/m² for this one", "SnS ends, before relaxing and in one cell of its face, in Sn, S at 0.3 Å, S at 2.6 Å, Sn at 2.9 Å", "CuAlTe₂ ends, before relaxing and in one cell of its face, in CuAlTe₂, CuAlTe₂ at 2.2 Å"], "other_endings": [], "bonding": "shortest distance across 2.89 Å (Cu–Sn, the film's atom first); contacts within 1.17 times their covalent radii and 0.7 Å of both atoms' shortest: Cu–Sn 1.0 per nm² at 2.89 Å, Al–Sn 1.0 per nm² at 3.00 Å", "structure": {"cell_A": [[0.0, 8.852, 0.0], [-11.887, 0.0, 0.0], [0.0, 0.0, 53.76]], "symbols": "Sn S S Sn Sn S S Sn Sn S S Sn Sn S S Sn Sn S S Sn Sn S S Sn Sn S S Sn Sn S S Sn Sn S S Sn Sn S S Sn Sn S S Sn Sn S S Sn Sn S S Sn Sn S S Sn Sn S S Sn Sn S S Sn Sn S S Sn Sn S S Sn Sn S S Sn Sn S S Sn Sn S S Sn Sn S S Sn Sn S S Sn Sn S S Sn Te Cu Al Te Te Cu Al Te Te Cu Al Te Te Cu Al Te Te Cu Al Te Te Cu Al Te Te Cu Al Te Te Cu Al Te Te Cu Al Te Te Cu Al Te Te Cu Al Te Te Cu Al Te Te Cu Al Te Te Cu Al Te Te Cu Al Te Te Cu Al Te Te Cu Al Te Te Cu Al Te", "substrate_atoms": 96, "positions_from_the_learned_potential_A": [[-4.96, 3.97, 6.94], [-6.94, 2.23, 7.31], [-4.96, 4.43, 9.51], [-6.94, 1.74, 9.86], [-4.95, 2.77, 12.56], [-6.93, 0.07, 12.9], [-4.95, 2.28, 15.15], [-6.93, 0.56, 15.49], [-4.95, 3.87, 18.14], [-6.93, 2.14, 18.48], [-4.95, 4.36, 20.73], [-6.93, 1.66, 21.07], [-4.95, 2.72, 23.67], [-6.93, 8.81, 24.22], [-4.97, 2.2, 26.18], [-6.9, 0.58, 26.7], [-4.96, 8.39, 6.94], [-6.94, 6.66, 7.31], [-4.96, 0.01, 9.51], [-6.94, 6.16, 9.86], [-4.95, 7.2, 12.56], [-6.93, 4.5, 12.9], [-4.95, 6.71, 15.15], [-6.93, 4.98, 15.49], [-4.95, 8.3, 18.14], [-6.93, 6.57, 18.48], [-4.95, 8.78, 20.73], [-6.93, 6.08, 21.07], [-4.92, 7.12, 23.71], [-6.93, 4.42, 24.21], [-4.95, 6.64, 26.22], [-6.88, 4.93, 26.8], [-1.0, 3.97, 6.94], [-2.98, 2.23, 7.31], [-1.0, 4.43, 9.51], [-2.98, 1.74, 9.86], [-0.99, 2.77, 12.56], [-2.97, 0.07, 12.9], [-0.99, 2.28, 15.15], [-2.97, 0.56, 15.49], [-0.99, 3.87, 18.14], [-2.97, 2.14, 18.48], [-0.99, 4.36, 20.73], [-2.97, 1.66, 21.07], [-0.96, 2.69, 23.8], [-2.96, 8.85, 24.12], [-0.97, 2.22, 26.36], [-2.97, 0.49, 26.75], [-1.0, 8.39, 6.94], [-2.98, 6.66, 7.31], [-1.0, 0.01, 9.51], [-2.98, 6.16, 9.86], [-0.99, 7.2, 12.56], [-2.97, 4.5, 12.9], [-0.99, 6.71, 15.15], [-2.97, 4.98, 15.49], [-0.99, 8.3, 18.14], [-2.97, 6.57, 18.48], [-0.99, 8.78, 20.73], [-2.97, 6.08, 21.07], [-0.98, 7.12, 23.77], [-2.97, 4.41, 24.12], [-0.98, 6.65, 26.33], [-2.96, 4.92, 26.71], [-8.92, 3.97, 6.94], [-10.9, 2.23, 7.31], [-8.92, 4.43, 9.51], [-10.91, 1.74, 9.86], [-8.91, 2.77, 12.56], [-10.9, 0.07, 12.9], [-8.91, 2.28, 15.15], [-10.9, 0.56, 15.49], [-8.91, 3.87, 18.14], [-10.9, 2.14, 18.48], [-8.91, 4.36, 20.73], [-10.9, 1.66, 21.07], [-8.89, 2.69, 23.81], [-10.87, 8.84, 24.12], [-8.85, 2.19, 26.41], [-10.91, 0.44, 26.7], [-8.92, 8.39, 6.94], [-10.9, 6.66, 7.31], [-8.92, 0.01, 9.51], [-10.91, 6.16, 9.86], [-8.91, 7.2, 12.56], [-10.9, 4.5, 12.9], [-8.91, 6.71, 15.15], [-10.9, 4.98, 15.49], [-8.91, 8.3, 18.14], [-10.9, 6.57, 18.48], [-8.91, 8.78, 20.73], [-10.9, 6.08, 21.07], [-8.9, 7.06, 23.84], [-10.85, 4.42, 24.11], [-8.84, 6.66, 26.4], [-10.87, 4.93, 26.74], [-10.78, 6.66, 46.51], [-5.88, 4.55, 45.87], [-11.78, 4.34, 45.74], [-10.82, 2.26, 46.82], [-7.94, 4.51, 44.38], [-9.69, 2.54, 44.55], [-9.3, 6.8, 44.37], [-2.07, 4.68, 44.36], [-10.93, 2.35, 42.29], [-0.46, 4.56, 42.33], [-6.4, 4.51, 42.26], [-10.87, 6.72, 42.23], [-1.98, 4.5, 40.19], [-9.35, 6.74, 40.16], [-9.36, 2.32, 40.15], [-7.91, 4.56, 40.12], [-10.88, 6.77, 38.08], [-6.38, 4.53, 38.04], [-0.44, 4.53, 38.04], [-10.89, 2.29, 38.0], [-7.92, 4.5, 35.96], [-9.35, 2.32, 35.93], [-9.36, 6.75, 35.93], [-1.96, 4.56, 35.89], [-10.85, 2.36, 33.85], [-0.4, 4.55, 33.62], [-6.43, 4.55, 33.8], [-10.88, 6.76, 33.78], [-2.27, 4.48, 31.84], [-9.4, 6.65, 31.64], [-9.26, 2.26, 31.71], [-7.85, 4.53, 31.58], [-10.91, 6.75, 29.57], [-0.02, 0.14, 30.21], [-11.86, 4.71, 30.74], [-10.91, 2.47, 29.72], [-4.84, 2.24, 46.51], [-11.82, 0.13, 45.87], [-5.84, 8.77, 45.74], [-4.87, 6.69, 46.82], [-1.99, 0.09, 44.38], [-3.74, 6.97, 44.55], [-3.36, 2.37, 44.37], [-8.01, 0.25, 44.36], [-4.99, 6.77, 42.29], [-6.4, 0.13, 42.33], [-0.45, 0.08, 42.26], [-4.93, 2.29, 42.23], [-7.92, 0.08, 40.19], [-3.4, 2.32, 40.16], [-3.42, 6.75, 40.15], [-1.96, 0.14, 40.12], [-4.94, 2.35, 38.08], [-0.43, 0.1, 38.04], [-6.39, 0.11, 38.04], [-4.95, 6.72, 38.0], [-1.98, 0.08, 35.96], [-3.4, 6.74, 35.93], [-3.42, 2.32, 35.93], [-7.91, 0.14, 35.89], [-5.02, 6.8, 33.93], [-6.48, 0.1, 33.73], [-0.46, 0.15, 33.82], [-5.05, 2.28, 33.86], [-7.9, 0.0, 31.56], [-3.62, 2.22, 31.77], [-3.52, 6.81, 31.79], [-2.06, 0.17, 31.73], [-4.75, 2.35, 29.52], [-6.1, 4.52, 29.61], [-6.21, 0.22, 29.5], [-4.84, 6.8, 29.56]], "relaxed_positions_A": [[-4.96, 3.97, 6.94], [-6.94, 2.23, 7.31], [-4.96, 4.43, 9.51], [-6.94, 1.74, 9.86], [-4.95, 2.77, 12.56], [-6.93, 0.07, 12.9], [-4.95, 2.28, 15.15], [-6.93, 0.56, 15.49], [-4.95, 3.87, 18.14], [-6.93, 2.14, 18.48], [-4.95, 4.36, 20.73], [-6.93, 1.66, 21.07], [-4.96, 2.73, 23.67], [-6.92, 8.82, 24.24], [-4.96, 2.21, 26.19], [-6.9, 0.59, 26.71], [-4.96, 8.39, 6.94], [-6.94, 6.66, 7.31], [-4.96, 0.01, 9.51], [-6.94, 6.16, 9.86], [-4.95, 7.2, 12.56], [-6.93, 4.5, 12.9], [-4.95, 6.71, 15.15], [-6.93, 4.98, 15.49], [-4.95, 8.3, 18.14], [-6.93, 6.57, 18.48], [-4.95, 8.78, 20.73], [-6.93, 6.08, 21.07], [-4.93, 7.14, 23.7], [-6.93, 4.42, 24.24], [-4.95, 6.64, 26.23], [-6.87, 4.95, 26.81], [-1.0, 3.97, 6.94], [-2.98, 2.23, 7.31], [-1.0, 4.43, 9.51], [-2.98, 1.74, 9.86], [-0.99, 2.77, 12.56], [-2.97, 0.07, 12.9], [-0.99, 2.28, 15.15], [-2.97, 0.56, 15.49], [-0.99, 3.87, 18.14], [-2.97, 2.14, 18.48], [-0.99, 4.36, 20.73], [-2.97, 1.66, 21.07], [-0.97, 2.71, 23.78], [-2.96, 8.85, 24.14], [-0.98, 2.22, 26.35], [-2.97, 0.5, 26.74], [-1.0, 8.39, 6.94], [-2.98, 6.66, 7.31], [-1.0, 0.01, 9.51], [-2.98, 6.16, 9.86], [-0.99, 7.2, 12.56], [-2.97, 4.5, 12.9], [-0.99, 6.71, 15.15], [-2.97, 4.98, 15.49], [-0.99, 8.3, 18.14], [-2.97, 6.57, 18.48], [-0.99, 8.78, 20.73], [-2.97, 6.08, 21.07], [-0.99, 7.14, 23.75], [-2.97, 4.42, 24.15], [-0.98, 6.66, 26.31], [-2.96, 4.93, 26.71], [-8.92, 3.97, 6.94], [-10.9, 2.23, 7.31], [-8.92, 4.43, 9.51], [-10.91, 1.74, 9.86], [-8.91, 2.77, 12.56], [-10.9, 0.07, 12.9], [-8.91, 2.28, 15.15], [-10.9, 0.56, 15.49], [-8.91, 3.87, 18.14], [-10.9, 2.14, 18.48], [-8.91, 4.36, 20.73], [-10.9, 1.66, 21.07], [-8.89, 2.71, 23.8], [-10.87, 8.84, 24.11], [-8.86, 2.19, 26.4], [-10.91, 0.44, 26.68], [-8.92, 8.39, 6.94], [-10.9, 6.66, 7.31], [-8.92, 0.01, 9.51], [-10.91, 6.16, 9.86], [-8.91, 7.2, 12.56], [-10.9, 4.5, 12.9], [-8.91, 6.71, 15.15], [-10.9, 4.98, 15.49], [-8.91, 8.3, 18.14], [-10.9, 6.57, 18.48], [-8.91, 8.78, 20.73], [-10.9, 6.08, 21.07], [-8.89, 7.08, 23.81], [-10.86, 4.43, 24.11], [-8.84, 6.67, 26.38], [-10.87, 4.94, 26.71], [-10.81, 6.68, 46.52], [-5.9, 4.57, 45.88], [-11.8, 4.36, 45.76], [-10.84, 2.28, 46.83], [-7.96, 4.53, 44.4], [-9.71, 2.56, 44.56], [-9.33, 6.82, 44.39], [-2.09, 4.7, 44.38], [-10.95, 2.37, 42.3], [-0.48, 4.58, 42.35], [-6.42, 4.53, 42.28], [-10.89, 6.74, 42.25], [-2.0, 4.52, 40.21], [-9.37, 6.76, 40.17], [-9.38, 2.34, 40.17], [-7.93, 4.58, 40.13], [-10.9, 6.79, 38.1], [-6.4, 4.55, 38.05], [-0.47, 4.55, 38.06], [-10.91, 2.31, 38.02], [-7.94, 4.52, 35.98], [-9.37, 2.33, 35.95], [-9.38, 6.77, 35.94], [-1.99, 4.58, 35.91], [-10.86, 2.37, 33.86], [-0.44, 4.55, 33.73], [-6.44, 4.56, 33.8], [-10.89, 6.75, 33.79], [-2.22, 4.48, 31.85], [-9.43, 6.63, 31.64], [-9.28, 2.27, 31.71], [-7.87, 4.55, 31.57], [-10.92, 6.82, 29.56], [-0.08, 0.17, 30.23], [-11.86, 4.73, 30.65], [-10.93, 2.46, 29.69], [-4.86, 2.26, 46.52], [-11.84, 0.14, 45.88], [-5.86, 8.79, 45.76], [-4.9, 6.71, 46.83], [-2.02, 0.11, 44.4], [-3.77, 6.99, 44.56], [-3.38, 2.39, 44.39], [-8.04, 0.27, 44.38], [-5.01, 6.79, 42.3], [-6.43, 0.15, 42.35], [-0.48, 0.1, 42.28], [-4.95, 2.31, 42.25], [-7.94, 0.1, 40.21], [-3.43, 2.33, 40.17], [-3.44, 6.77, 40.17], [-1.99, 0.15, 40.13], [-4.96, 2.37, 38.1], [-0.46, 0.12, 38.05], [-6.41, 0.13, 38.06], [-4.97, 6.73, 38.02], [-2.0, 0.1, 35.98], [-3.43, 6.76, 35.95], [-3.44, 2.34, 35.94], [-7.93, 0.15, 35.91], [-5.03, 6.81, 33.93], [-6.49, 0.1, 33.75], [-0.46, 0.15, 33.84], [-5.06, 2.29, 33.86], [-7.91, 0.0, 31.59], [-3.61, 2.26, 31.79], [-3.51, 6.81, 31.8], [-2.07, 0.19, 31.76], [-4.74, 2.39, 29.53], [-6.14, 4.53, 29.57], [-6.15, 0.24, 29.6], [-4.83, 6.79, 29.56]], "largest_force_eV_per_A": 0.039}, "notes_on_the_results": {"warnings": ["The comparison with measurements had no search of the whole zone, and took every spin–orbit shift from r²SCAN, so it doesn't test how the edges of SnS are found here."]}, "run_times": ["structure search with the learned potential PET-MAD and D3 (168 atoms): 283 s on 16 vCPUs (AMD EPYC).", "r²SCAN+rVV10 potentials and edges of a bulk crystal in our DFT code, 2 runs (8 atoms): 8 s each on 16 vCPUs (AMD EPYC, Intel Xeon).", "HSE06 band edges of a bulk crystal in our DFT code, 2 runs (8 atoms): 17 to 20 s each on 16 vCPUs (AMD EPYC, Intel Xeon).", "r²SCAN+rVV10 relaxation of a slab in our DFT code, 3 runs (72 to 168 atoms): 128 to 411 s each on 16 vCPUs (Intel Xeon).", "r²SCAN+rVV10 single point of a slab in our DFT code, 3 runs (72 to 168 atoms): 100 to 546 s each on 16 vCPUs (Intel Xeon).", "HSE06 band edges of SnS, at listed points and over the zone, in our DFT code (8 atoms): 13 s on 16 vCPUs (AMD EPYC).", "HSE06 band edges of CuAlTe₂, at listed points and over the zone, in our DFT code (8 atoms): 19 s on 16 vCPUs (AMD EPYC)."]}